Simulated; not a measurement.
{"series": "Guests on sites of Ni at the antiphase boundary on (1 1 0), with a shift of 1/2[1 -1 1] in B2 NiAl", "what_changes": "the guest", "about": "These values are gathered from the members' own records, and the series may have further members that aren't given here. A pair of members is compared in the methods that have both. The methods disagree on it if two put it in opposite orders, each by more than any stated margin, and it's otherwise too close to tell if one is within that margin. Signs are counted likewise. A percentage is null where the mean size is within the margin. Agreement between methods doesn't show that they're right.", "quantities": [{"quantity": "the segregation energy on the site nearest the fault's middle, in eV", "methods_and_checks": ["Each energy is against a site far from the fault, and is negative where the fault binds the guest. r²SCAN relaxed a member in our DFT code, with plane waves and PAW, and any other functional is a single point on that structure, scaled to its own volume but for HSE06 and TASK. These segregation energies haven't been checked against measurements."], "members": [{"member": "a vacancy of Ni", "note": "The two farthest sites differ by 0.039 eV, or 10% of the largest energy near the fault, so the reference is that uncertain.", "r2SCAN": 0.39, "PBEsol": 0.386, "RPBE": 0.352}, {"member": "Mg on a site of Ni", "r2SCAN": -0.427, "PBEsol": -0.429, "RPBE": -0.391}, {"member": "Al on a site of Ni", "r2SCAN": -0.556, "PBEsol": -0.558, "RPBE": -0.505}, {"member": "Si on a site of Ni", "r2SCAN": -0.735, "PBEsol": -0.725, "RPBE": -0.667}, {"member": "Sc on a site of Ni", "r2SCAN": -0.612, "PBEsol": -0.592, "RPBE": -0.519}, {"member": "Ti on a site of Ni", "note": "In PBEsol the largest moments at the main sites are 0, 0 and 0 μB, unlike r²SCAN's, so its energies are of another magnetic state. In RPBE the largest moments at the main sites are 0, 0 and 0.35 μB, unlike r²SCAN's, so its energies are of another magnetic state.", "r2SCAN": -0.58, "PBEsol": -0.573, "RPBE": -0.502}, {"member": "V on a site of Ni", "note": "In PBEsol the largest moments at the main sites are 1.5, 0.81 and 1.55 μB, unlike r²SCAN's, so its energies are of another magnetic state.", "r2SCAN": -0.093, "PBEsol": -0.225, "RPBE": -0.132}, {"member": "Cr on a site of Ni", "note": "In PBEsol the largest moments at the main sites are 2.11, 2.29 and 2.1 μB, unlike r²SCAN's, so its energies are of another magnetic state.", "r2SCAN": -0.136, "PBEsol": -0.115, "RPBE": -0.104, "r2SCAN in VASP": -0.146}, {"member": "Mn on a site of Ni", "note": "In PBEsol the largest moments at the main sites are 1.37, 2.51 and 0.97 μB, unlike r²SCAN's, so its energies are of another magnetic state.", "r2SCAN": -0.289, "PBEsol": -0.073, "RPBE": -0.152}, {"member": "Fe on a site of Ni", "note": "In PBEsol the largest moments at the main sites are 0.58, 1.31, 0 and 0.62 μB, unlike r²SCAN's, so its energies are of another magnetic state.", "r2SCAN": 0.13, "PBEsol": 0.2, "RPBE": 0.159}, {"member": "Co on a site of Ni", "note": "In PBEsol the largest moments at the main sites are 0, 0, 0 and 0 μB, unlike r²SCAN's, so its energies are of another magnetic state. In RPBE the largest moments at the main sites are 0.19, 0.42, 0 and 0.4 μB, unlike r²SCAN's, so its energies are of another magnetic state.", "r2SCAN": 0.151, "PBEsol": 0.109, "RPBE": 0.098}, {"member": "Cu on a site of Ni", "r2SCAN": -0.132, "PBEsol": -0.131, "RPBE": -0.121}, {"member": "Ga on a site of Ni", "r2SCAN": -0.559, "PBEsol": -0.547, "RPBE": -0.507}, {"member": "Ge on a site of Ni", "r2SCAN": -0.715, "PBEsol": -0.696, "RPBE": -0.641}, {"member": "Zr on a site of Ni", "r2SCAN": -0.859, "PBEsol": -0.803, "RPBE": -0.703}, {"member": "Nb on a site of Ni", "r2SCAN": -0.594, "PBEsol": -0.537, "RPBE": -0.449}, {"member": "Mo on a site of Ni", "r2SCAN": -0.056, "PBEsol": -0.069, "RPBE": -0.009}, {"member": "Ru on a site of Ni", "r2SCAN": 0.188, "PBEsol": 0.162, "RPBE": 0.16}, {"member": "Pd on a site of Ni", "r2SCAN": -0.191, "PBEsol": -0.177, "RPBE": -0.159}, {"member": "Hf on a site of Ni", "r2SCAN": -0.835, "PBEsol": -0.796, "RPBE": -0.696}, {"member": "Ta on a site of Ni", "r2SCAN": -0.738, "PBEsol": -0.677, "RPBE": -0.586}, {"member": "W on a site of Ni", "r2SCAN": -0.238, "PBEsol": -0.238, "RPBE": -0.165}, {"member": "Pt on a site of Ni", "r2SCAN": -0.232, "PBEsol": -0.219, "RPBE": -0.201}], "agreement": {"margin": 0.01, "all methods": {"on_each_member's_sign": {"agree": 22, "disagree": 0, "too_close_to_tell": 1}, "on_each_pair's_order": {"agree": 228, "disagree": 16, "too_close_to_tell": 9}}, "PBEsol against r2SCAN": {"on_each_member's_sign": {"agree": 23, "disagree": 0}, "on_each_pair's_order": {"agree": 231, "disagree": 14, "too_close_to_tell": 8}, "mean_difference": 0.0172, "mean_absolute_difference_as_percent_of_the_mean_size": 8.9, "mean_absolute_difference_in_changes_between_members_as_percent_of_their_mean_size": 13.7}, "RPBE against r2SCAN": {"on_each_member's_sign": {"agree": 22, "disagree": 0, "too_close_to_tell": 1}, "on_each_pair's_order": {"agree": 234, "disagree": 9, "too_close_to_tell": 10}, "mean_difference": 0.0556, "mean_absolute_difference_as_percent_of_the_mean_size": 16.9, "mean_absolute_difference_in_changes_between_members_as_percent_of_their_mean_size": 17.2}}}, {"quantity": "the segregation energy on the next site, 3.1 Å from the fault's middle, in eV", "methods_and_checks": ["Each energy is against a site far from the fault, and is negative where the fault binds the guest. r²SCAN relaxed a member in our DFT code, with plane waves and PAW, and any other functional is a single point on that structure, scaled to its own volume but for HSE06 and TASK. These segregation energies haven't been checked against measurements."], "members": [{"member": "a vacancy of Ni", "note": "The two farthest sites differ by 0.039 eV, or 10% of the largest energy near the fault, so the reference is that uncertain.", "r2SCAN": 0.065, "PBEsol": 0.058, "RPBE": 0.052}, {"member": "Mg on a site of Ni", "r2SCAN": 0.144, "PBEsol": 0.14, "RPBE": 0.126}, {"member": "Al on a site of Ni", "r2SCAN": 0.1, "PBEsol": 0.101, "RPBE": 0.088}, {"member": "Si on a site of Ni", "r2SCAN": 0.07, "PBEsol": 0.073, "RPBE": 0.059}, {"member": "Sc on a site of Ni", "r2SCAN": 0.184, "PBEsol": 0.181, "RPBE": 0.164}, {"member": "Ti on a site of Ni", "note": "In PBEsol the largest moments at the main sites are 0, 0 and 0 μB, unlike r²SCAN's, so its energies are of another magnetic state. In RPBE the largest moments at the main sites are 0, 0 and 0.35 μB, unlike r²SCAN's, so its energies are of another magnetic state.", "r2SCAN": 0.128, "PBEsol": 0.139, "RPBE": 0.127}, {"member": "V on a site of Ni", "note": "In PBEsol the largest moments at the main sites are 1.5, 0.81 and 1.55 μB, unlike r²SCAN's, so its energies are of another magnetic state.", "r2SCAN": 0.074, "PBEsol": 0.076, "RPBE": 0.065}, {"member": "Cr on a site of Ni", "note": "In PBEsol the largest moments at the main sites are 2.11, 2.29 and 2.1 μB, unlike r²SCAN's, so its energies are of another magnetic state.", "r2SCAN": 0.029, "PBEsol": 0.024, "RPBE": 0.02, "r2SCAN in VASP": 0.029}, {"member": "Mn on a site of Ni", "note": "In PBEsol the largest moments at the main sites are 1.37, 2.51 and 0.97 μB, unlike r²SCAN's, so its energies are of another magnetic state.", "r2SCAN": 0.06, "PBEsol": -0.028, "RPBE": 0.009}, {"member": "Fe on a site of Ni", "note": "In PBEsol the largest moments at the main sites are 0.58, 1.31, 0 and 0.62 μB, unlike r²SCAN's, so its energies are of another magnetic state.", "r2SCAN": 0.013, "PBEsol": -0.059, "RPBE": -0.024}, {"member": "Co on a site of Ni", "note": "In PBEsol the largest moments at the main sites are 0, 0, 0 and 0 μB, unlike r²SCAN's, so its energies are of another magnetic state. In RPBE the largest moments at the main sites are 0.19, 0.42, 0 and 0.4 μB, unlike r²SCAN's, so its energies are of another magnetic state.", "r2SCAN": -0.004, "PBEsol": -0.058, "RPBE": -0.055}, {"member": "Cu on a site of Ni", "r2SCAN": 0.058, "PBEsol": 0.054, "RPBE": 0.051}, {"member": "Ga on a site of Ni", "r2SCAN": 0.097, "PBEsol": 0.096, "RPBE": 0.087}, {"member": "Ge on a site of Ni", "r2SCAN": 0.095, "PBEsol": 0.095, "RPBE": 0.083}, {"member": "Zr on a site of Ni", "r2SCAN": 0.2, "PBEsol": 0.196, "RPBE": 0.182}, {"member": "Nb on a site of Ni", "r2SCAN": 0.143, "PBEsol": 0.139, "RPBE": 0.132}, {"member": "Mo on a site of Ni", "r2SCAN": 0.099, "PBEsol": 0.084, "RPBE": 0.079}, {"member": "Ru on a site of Ni", "r2SCAN": -0.044, "PBEsol": -0.047, "RPBE": -0.048}, {"member": "Pd on a site of Ni", "r2SCAN": 0.029, "PBEsol": 0.025, "RPBE": 0.023}, {"member": "Hf on a site of Ni", "r2SCAN": 0.195, "PBEsol": 0.194, "RPBE": 0.176}, {"member": "Ta on a site of Ni", "r2SCAN": 0.135, "PBEsol": 0.14, "RPBE": 0.131}, {"member": "W on a site of Ni", "r2SCAN": 0.112, "PBEsol": 0.098, "RPBE": 0.091}, {"member": "Pt on a site of Ni", "r2SCAN": -0.007, "PBEsol": -0.006, "RPBE": -0.008}], "agreement": {"margin": 0.01, "all methods": {"on_each_member's_sign": {"agree": 19, "disagree": 2, "too_close_to_tell": 2}, "on_each_pair's_order": {"agree": 219, "disagree": 6, "too_close_to_tell": 28}}, "PBEsol against r2SCAN": {"on_each_member's_sign": {"agree": 19, "disagree": 2, "too_close_to_tell": 2}, "on_each_pair's_order": {"agree": 220, "disagree": 6, "too_close_to_tell": 27}, "mean_difference": -0.0113, "mean_absolute_difference_as_percent_of_the_mean_size": 14.7, "mean_absolute_difference_in_changes_between_members_as_percent_of_their_mean_size": 28.2}, "RPBE against r2SCAN": {"on_each_member's_sign": {"agree": 19, "disagree": 1, "too_close_to_tell": 3}, "on_each_pair's_order": {"agree": 223, "disagree": 3, "too_close_to_tell": 27}, "mean_difference": -0.0159, "mean_absolute_difference_as_percent_of_the_mean_size": 17.5, "mean_absolute_difference_in_changes_between_members_as_percent_of_their_mean_size": 18.4}}}]}